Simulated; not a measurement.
{"material": "F-43m AlP(100) on F-43m CdS(110)", "family": "junctions of semiconductors and insulators", "design": {"substrate": "CdS F-43m", "film": "AlP", "fit": 1}, "method": "One abrupt interface between two stoichiometric slabs in vacuum, at 0 K, with the film strained to the substrate. Indices are on the axes of each space group's standard setting. Each crystal was relaxed beforehand in r²SCAN+rVV10 in VASP. The learned potential PET-MAD ranked its faces and endings, and with D3 chose the arrangement, and but for magnetic metals and some other magnets set the film's thinning and inner displacements and each slab's far face, which DFT holds as they are. r²SCAN+rVV10 in our DFT code (PAW, 480 eV, dipole correction) relaxed up to 6 Å on each side of the interface, and the same atoms of each slab alone, for up to three pairs of endings. The values are those of the pair with the highest work of separation less the cost of its two cuts, which is the potential's less what the bare slabs gain in DFT. Band edges are those of the unstrained bulk crystals in HSE06, plus any spin–orbit shift from r²SCAN in VASP, lined up by the atoms' potentials in each slab's middle, and followed to the interface along any field there.", "check_against_measurements": {"summary": "The valence offsets were compared with published measurements on 103 pairs, whatever face was measured, and the conduction offsets on 40, many of them derived from measured gaps. They were 0.91 and 0.93 eV off (root mean square). Half of the valence offsets were within 0.38 eV, but 19 missed by over 1 eV, and the worst by 3.9 eV. Sorted afterwards, those with a face that is said to be made neutral by a partly filled plane, or with a warning of a field, did no better than predicting no change, and those with a gap of over 6 eV were about 1.2 eV off. The work and the dipole are unchecked. About a fifth of the library was added after this comparison: most of its magnets, ordered alloys and semimetals, every crystal of over 24 atoms, and those with Pr, Nd or a noble gas.", "properties": {"valence offset": {"bar": "missed, with a mean error in a change of 0.92 eV, against a bar of 0.35 and 1.76 for predicting no change", "least_change_taken_as_resolved": "0.95 eV"}, "conduction offset": {"bar": "missed, with a mean error in a change of 0.70 eV, against a bar of 0.35 and 1.42 for predicting no change", "least_change_taken_as_resolved": "0.95 eV"}}}, "known_limit": "Our DFT code often warns that a k-mesh, which is shifted off Γ, lacks the crystal's symmetry. For 107 bulk crystals with that warning, the HSE06 gaps were within 0.1 eV of VASP's. Its effect on the slabs is untested.", "warnings": ["Nothing tests how far the two crystals would react in time, or whether this interface could be grown. Other faces, endings or oxygen contents can give very different values."], "caution": "Some of these results are doubtful; see the notes after them.", "substrate": {"formula": "CdS", "space_group": "F-43m", "lattice_lengths_A": [5.862, 5.862, 5.862], "face": "(110)", "cells_in_the_ending": 1, "outer_planes_before_relaxing": "CdS, CdS at 2.1 Å", "on_the_relaxed_bare_face": "each element's outermost atom lies at a depth of 0.0 Å for S and 0.7 Å for Cd", "hse06_gap_eV": 2.11, "r2scan_rvv10_gap_without_spin_orbit_coupling_eV": 1.5, "spin_orbit_coupling_included": true, "bare_ionisation_energy_eV": 6.7, "bare_electron_affinity_eV": 4.59}, "film": {"formula": "AlP", "space_group": "F-43m", "lattice_lengths_A": [5.464, 5.464, 5.464], "face": "(100)", "cells_in_the_ending": 2, "outer_planes_before_relaxing": "P, Al₂ at 1.4 Å, P₂ at 2.7 Å", "on_the_relaxed_bare_face": "each element's outermost atom lies at a depth of 0.0 Å for P and 1.7 Å for Al", "note": "The lattice lengths are the unstrained crystal's, and the bare levels the strained film's.", "hse06_gap_eV": 2.27, "r2scan_rvv10_gap_without_spin_orbit_coupling_eV": 1.86, "spin_orbit_coupling_included": false, "bare_ionisation_energy_eV": 7.33, "bare_electron_affinity_eV": 5.07}, "fit": "10 cells of AlP(100) on 6 of CdS(110), with [02-1] along [001], in 145.8 Å² and 272 atoms; the film is strained by +1.8% and −4.0% in the plane and +1.2% along its normal", "values": {"valence_offset_eV": 0.53, "conduction_offset_eV": 0.69, "work_of_separation_J_per_m2": 1.23, "shortest_distance_across_A": 2.15, "interface_dipole_eV": 1.17, "alignment": "staggered (type II), with the lower conduction edge in CdS and the higher valence edge in AlP"}, "standard_errors": {}, "definitions": {"valence_offset_eV": "The film's valence edge less the substrate's.", "conduction_offset_eV": "The film's conduction edge less the substrate's.", "work_of_separation_J_per_m2": "The energy to part the interface into two relaxed slabs, with the film still strained.", "shortest_distance_across_A": "The shortest distance between an atom of the substrate and one of the film.", "interface_dipole_eV": "How far joining raises the film's levels against the substrate's, from where a common vacuum level puts them."}, "search": ["the learned potential PET-MAD, with D3's dispersion, relaxed 32 placings of 2 pairs of endings, and has a work of separation of 0.86 J/m² for this one", "CdS ends, before relaxing and in one cell of its face, in CdS, CdS at 2.1 Å", "AlP(100) is made neutral by a partly filled outer plane, and ends, before relaxing and in 2 cells of its face, in P, Al₂ at 1.4 Å, P₂ at 2.7 Å"], "other_endings": [], "bonding": "shortest distance across 2.15 Å (P–S, the film's atom first); contacts within 1.17 times their covalent radii and 0.7 Å of both atoms' shortest: P–S 1.4 per nm² at 2.15 Å, Al–S 4.1 per nm² at 2.24–2.33 Å, P–Cd 4.1 per nm² at 2.44–2.83 Å, Al–Cd 2.1 per nm² at 2.54–2.78 Å", "structure": {"cell_A": [[0.0, 11.724, 0.0], [-12.435, 0.0, 0.0], [0.0, 0.0, 56.0]], "symbols": "Cd S Cd S Cd S Cd S Cd S Cd S Cd S Cd S Cd S Cd S Cd S Cd S Cd S Cd S Cd S Cd S Cd S Cd S Cd S Cd S Cd S Cd S Cd S Cd S Cd S Cd S Cd S Cd S Cd S Cd S Cd S Cd S Cd S Cd S Cd S Cd S Cd S Cd S Cd S Cd S Cd S Cd S Cd S Cd S Cd S Cd S Cd S Cd S Cd S Cd S Cd S Cd S Cd S Cd S Cd S Cd S Cd S Cd S Cd S Cd S Cd S Cd S Cd S Cd S Cd S Cd S P Al Al P P Al Al P P Al Al P P Al Al P P Al Al P P Al Al P P Al Al P P Al Al P P Al Al P P Al Al P P Al Al P P Al Al P P Al Al P P Al Al P P Al Al P P Al Al P P Al Al P P Al Al P P Al Al P P Al Al P P Al Al P P Al Al P P Al Al P P Al Al P P Al Al P P Al Al P P Al Al P P Al Al P P Al Al P P Al Al P P Al Al P P Al Al P P Al Al P P Al Al P P Al Al P", "substrate_atoms": 132, "positions_from_the_learned_potential_A": [[-8.28, 0.44, 7.89], [-6.21, 1.59, 7.24], [-6.21, 2.96, 9.34], [-8.28, 4.42, 9.51], [-8.29, 0.05, 11.57], [-6.21, 1.51, 11.48], [-6.22, 2.93, 13.58], [-8.29, 4.4, 13.58], [-8.29, 0.0, 15.66], [-6.22, 1.47, 15.66], [-6.22, 2.93, 17.73], [-8.29, 4.4, 17.73], [-8.29, 0.0, 19.8], [-6.22, 1.47, 19.8], [-6.22, 2.93, 21.87], [-8.29, 4.4, 21.87], [-8.32, 0.05, 23.83], [-6.18, 1.39, 23.97], [-6.41, 3.33, 25.46], [-8.43, 4.56, 26.04], [-8.17, 0.08, 27.46], [-6.78, 3.26, 29.33], [-8.28, 6.3, 7.89], [-6.21, 7.45, 7.24], [-6.21, 8.83, 9.34], [-8.28, 10.28, 9.51], [-8.29, 5.91, 11.57], [-6.21, 7.37, 11.48], [-6.22, 8.79, 13.58], [-8.29, 10.26, 13.58], [-8.29, 5.86, 15.66], [-6.22, 7.33, 15.66], [-6.22, 8.79, 17.73], [-8.29, 10.26, 17.73], [-8.29, 5.86, 19.8], [-6.22, 7.33, 19.8], [-6.22, 8.79, 21.87], [-8.29, 10.26, 21.87], [-8.43, 5.92, 23.85], [-6.23, 7.2, 23.84], [-6.08, 8.52, 25.92], [-8.15, 10.08, 25.8], [-8.67, 6.24, 28.09], [-6.11, 6.63, 27.81], [-4.14, 0.44, 7.89], [-2.06, 1.59, 7.24], [-2.07, 2.96, 9.34], [-4.14, 4.42, 9.51], [-4.14, 0.05, 11.57], [-2.07, 1.51, 11.48], [-2.07, 2.93, 13.58], [-4.15, 4.4, 13.58], [-4.15, 0.0, 15.66], [-2.07, 1.47, 15.66], [-2.07, 2.93, 17.73], [-4.15, 4.4, 17.73], [-4.15, 0.0, 19.8], [-2.07, 1.47, 19.8], [-2.07, 2.93, 21.87], [-4.15, 4.4, 21.87], [-4.09, 11.6, 24.02], [-2.07, 1.38, 23.84], [-1.99, 2.89, 25.79], [-4.13, 4.26, 25.58], [-4.22, 10.85, 28.5], [-2.64, 1.4, 27.8], [-4.14, 6.3, 7.89], [-2.06, 7.45, 7.24], [-2.07, 8.83, 9.34], [-4.14, 10.28, 9.51], [-4.14, 5.91, 11.57], [-2.07, 7.37, 11.48], [-2.07, 8.79, 13.58], [-4.15, 10.26, 13.58], [-4.15, 5.86, 15.66], [-2.07, 7.33, 15.66], [-2.07, 8.79, 17.73], [-4.15, 10.26, 17.73], [-4.15, 5.86, 19.8], [-2.07, 7.33, 19.8], [-2.07, 8.79, 21.87], [-4.15, 10.26, 21.87], [-3.96, 6.06, 23.75], [-2.02, 7.55, 24.21], [-1.88, 8.91, 26.63], [-4.14, 10.11, 26.15], [-3.83, 5.09, 27.83], [-2.2, 6.8, 28.55], [-12.43, 0.44, 7.89], [-10.36, 1.59, 7.24], [-10.36, 2.96, 9.34], [-12.43, 4.42, 9.51], [-12.43, 0.05, 11.57], [-10.36, 1.51, 11.48], [-10.36, 2.93, 13.58], [0.0, 4.4, 13.58], [0.0, 0.0, 15.66], [-10.36, 1.47, 15.66], [-10.36, 2.93, 17.73], [0.0, 4.4, 17.73], [0.0, 0.0, 19.8], [-10.36, 1.47, 19.8], [-10.36, 2.93, 21.87], [0.0, 4.4, 21.87], [-12.31, 0.16, 23.72], [-10.29, 1.62, 24.09], [-10.45, 3.03, 26.24], [-0.07, 4.51, 26.09], [-0.22, 0.15, 28.04], [-10.42, 1.26, 28.26], [-12.43, 6.3, 7.89], [-10.36, 7.45, 7.24], [-10.36, 8.83, 9.34], [-12.43, 10.28, 9.51], [-12.43, 5.91, 11.57], [-10.36, 7.37, 11.48], [-10.36, 8.79, 13.58], [0.0, 10.26, 13.58], [0.0, 5.86, 15.66], [-10.36, 7.33, 15.66], [-10.36, 8.79, 17.73], [0.0, 10.26, 17.73], [0.0, 5.86, 19.8], [-10.36, 7.33, 19.8], [-10.36, 8.79, 21.87], [0.0, 10.26, 21.87], [-0.1, 5.93, 23.88], [-10.44, 7.4, 24.03], [-10.51, 9.12, 25.88], [-0.07, 10.56, 25.82], [-12.18, 6.16, 28.03], [-10.41, 8.19, 28.3], [-5.41, 1.68, 48.76], [-9.86, 0.65, 47.04], [-5.83, 0.33, 47.05], [-4.12, 11.04, 45.76], [-7.85, 0.48, 45.8], [-3.47, 1.07, 44.35], [-7.25, 2.24, 44.36], [-5.36, 1.65, 43.03], [-6.61, 9.86, 43.0], [-4.74, 3.41, 41.6], [-5.98, 11.62, 41.6], [-4.12, 11.03, 40.26], [-7.85, 0.48, 40.26], [-8.47, 10.44, 38.84], [-7.23, 2.24, 38.84], [-5.36, 1.65, 37.49], [-6.6, 9.86, 37.49], [-4.74, 3.41, 36.07], [-5.98, 11.62, 36.07], [-4.1, 11.03, 34.77], [-7.89, 0.42, 34.73], [-3.4, 1.09, 33.48], [-7.24, 2.18, 33.4], [-5.26, 1.65, 32.2], [-6.59, 10.0, 32.05], [-9.45, 1.07, 30.39], [-5.47, 11.6, 30.73], [-7.19, 1.07, 29.49], [-0.44, 4.03, 48.76], [-4.88, 3.0, 47.04], [-0.86, 2.67, 47.05], [-11.58, 1.66, 45.76], [-2.87, 2.82, 45.8], [-10.93, 3.41, 44.35], [-2.28, 4.59, 44.36], [-0.39, 4.0, 43.03], [-1.63, 0.48, 43.0], [-12.2, 5.75, 41.6], [-1.01, 2.24, 41.6], [-11.58, 1.65, 40.26], [-2.87, 2.82, 40.26], [-3.49, 1.06, 38.84], [-2.25, 4.58, 38.84], [-0.39, 3.99, 37.49], [-1.63, 0.48, 37.49], [-12.2, 5.75, 36.07], [-1.01, 2.24, 36.07], [-11.59, 1.57, 34.72], [-2.84, 2.91, 34.75], [-10.96, 3.35, 33.41], [-2.33, 4.68, 33.31], [-0.38, 4.05, 32.08], [-1.64, 0.49, 31.99], [-4.81, 3.24, 30.62], [-1.52, 2.48, 30.9], [-2.94, 3.01, 29.17], [-2.92, 8.72, 48.76], [-7.37, 7.69, 47.04], [-3.34, 7.36, 47.05], [-1.63, 6.35, 45.76], [-5.36, 7.51, 45.8], [-0.99, 8.1, 44.35], [-4.76, 9.28, 44.36], [-2.88, 8.69, 43.03], [-4.12, 5.17, 43.0], [-2.25, 10.44, 41.6], [-3.49, 6.93, 41.6], [-1.63, 6.34, 40.26], [-5.36, 7.51, 40.26], [-5.98, 5.75, 38.84], [-4.74, 9.27, 38.84], [-2.87, 8.68, 37.49], [-4.12, 5.17, 37.49], [-2.25, 10.44, 36.07], [-3.49, 6.93, 36.07], [-1.63, 6.38, 34.72], [-5.38, 7.46, 34.72], [-1.02, 8.11, 33.31], [-4.76, 9.27, 33.41], [-2.94, 8.68, 32.03], [-4.12, 5.21, 31.74], [-6.79, 8.05, 30.92], [-3.57, 7.14, 30.39], [-5.38, 8.16, 29.16], [-10.39, 11.06, 48.76], [-2.4, 10.03, 47.04], [-10.8, 9.7, 47.05], [-9.09, 8.69, 45.76], [-0.39, 9.86, 45.8], [-8.45, 10.45, 44.35], [-12.22, 11.62, 44.36], [-10.34, 11.03, 43.03], [-11.58, 7.51, 43.0], [-9.71, 1.06, 41.6], [-10.96, 9.27, 41.6], [-9.09, 8.68, 40.26], [-0.39, 9.86, 40.26], [-1.01, 8.1, 38.84], [-12.2, 11.62, 38.84], [-10.33, 11.03, 37.49], [-11.58, 7.51, 37.49], [-9.71, 1.06, 36.07], [-10.96, 9.27, 36.07], [-9.09, 8.7, 34.68], [-0.36, 9.88, 34.66], [-8.59, 10.47, 33.24], [-12.1, 11.59, 33.19], [-10.34, 10.95, 31.59], [-11.57, 7.6, 31.9], [-2.55, 10.53, 30.67], [-11.4, 9.24, 30.18], [-0.98, 9.82, 29.14], [-7.9, 6.37, 48.76], [-12.34, 5.34, 47.04], [-8.32, 5.02, 47.05], [-6.61, 4.0, 45.76], [-10.33, 5.17, 45.8], [-5.96, 5.76, 44.35], [-9.74, 6.93, 44.36], [-7.85, 6.34, 43.03], [-9.09, 2.82, 43.0], [-7.23, 8.1, 41.6], [-8.47, 4.58, 41.6], [-6.6, 3.99, 40.26], [-10.33, 5.17, 40.26], [-10.96, 3.41, 38.84], [-9.71, 6.93, 38.84], [-7.85, 6.34, 37.49], [-9.09, 2.82, 37.49], [-7.23, 8.1, 36.07], [-8.47, 4.58, 36.07], [-6.6, 3.99, 34.71], [-10.33, 5.19, 34.7], [-5.95, 5.72, 33.27], [-9.71, 6.96, 33.29], [-7.85, 6.27, 31.88], [-9.14, 2.7, 32.05], [-11.57, 5.55, 30.9], [-8.49, 4.37, 30.63], [-10.35, 4.61, 29.22]], "relaxed_positions_A": [[-8.28, 0.44, 7.89], [-6.21, 1.59, 7.24], [-6.21, 2.96, 9.34], [-8.28, 4.42, 9.51], [-8.29, 0.05, 11.57], [-6.21, 1.51, 11.48], [-6.22, 2.93, 13.58], [-8.29, 4.4, 13.58], [-8.29, 0.0, 15.66], [-6.22, 1.47, 15.66], [-6.22, 2.93, 17.73], [-8.29, 4.4, 17.73], [-8.29, 0.0, 19.8], [-6.22, 1.47, 19.8], [-6.22, 2.93, 21.87], [-8.29, 4.4, 21.87], [-8.54, 0.16, 23.82], [-6.28, 1.32, 23.88], [-6.49, 3.03, 25.66], [-8.41, 4.49, 26.04], [-8.51, -0.84, 28.04], [-6.27, 4.08, 29.32], [-8.28, 6.3, 7.89], [-6.21, 7.45, 7.24], [-6.21, 8.83, 9.34], [-8.28, 10.28, 9.51], [-8.29, 5.91, 11.57], [-6.21, 7.37, 11.48], [-6.22, 8.79, 13.58], [-8.29, 10.26, 13.58], [-8.29, 5.86, 15.66], [-6.22, 7.33, 15.66], [-6.22, 8.79, 17.73], [-8.29, 10.26, 17.73], [-8.29, 5.86, 19.8], [-6.22, 7.33, 19.8], [-6.22, 8.79, 21.87], [-8.29, 10.26, 21.87], [-8.37, 5.83, 23.93], [-6.24, 7.23, 23.83], [-6.16, 8.94, 25.64], [-8.41, 10.13, 25.69], [-8.65, 6.41, 27.95], [-6.33, 7.29, 27.58], [-4.14, 0.44, 7.89], [-2.06, 1.59, 7.24], [-2.07, 2.96, 9.34], [-4.14, 4.42, 9.51], [-4.14, 0.05, 11.57], [-2.07, 1.51, 11.48], [-2.07, 2.93, 13.58], [-4.15, 4.4, 13.58], [-4.15, 0.0, 15.66], [-2.07, 1.47, 15.66], [-2.07, 2.93, 17.73], [-4.15, 4.4, 17.73], [-4.15, 0.0, 19.8], [-2.07, 1.47, 19.8], [-2.07, 2.93, 21.87], [-4.15, 4.4, 21.87], [-4.14, 11.66, 24.01], [-2.1, 1.38, 23.82], [-2.01, 2.79, 25.87], [-4.23, 4.09, 25.68], [-4.35, 10.75, 28.76], [-2.52, 1.43, 27.95], [-4.14, 6.3, 7.89], [-2.06, 7.45, 7.24], [-2.07, 8.83, 9.34], [-4.14, 10.28, 9.51], [-4.14, 5.91, 11.57], [-2.07, 7.37, 11.48], [-2.07, 8.79, 13.58], [-4.15, 10.26, 13.58], [-4.15, 5.86, 15.66], [-2.07, 7.33, 15.66], [-2.07, 8.79, 17.73], [-4.15, 10.26, 17.73], [-4.15, 5.86, 19.8], [-2.07, 7.33, 19.8], [-2.07, 8.79, 21.87], [-4.15, 10.26, 21.87], [-4.08, 5.91, 23.91], [-2.09, 7.42, 24.11], [-2.12, 8.77, 26.39], [-4.18, 10.34, 26.21], [-4.66, 5.32, 27.76], [-2.89, 7.03, 28.25], [-12.43, 0.44, 7.89], [-10.36, 1.59, 7.24], [-10.36, 2.96, 9.34], [-12.43, 4.42, 9.51], [-12.43, 0.05, 11.57], [-10.36, 1.51, 11.48], [-10.36, 2.93, 13.58], [0.0, 4.4, 13.58], [0.0, 0.0, 15.66], [-10.36, 1.47, 15.66], [-10.36, 2.93, 17.73], [0.0, 4.4, 17.73], [0.0, 0.0, 19.8], [-10.36, 1.47, 19.8], [-10.36, 2.93, 21.87], [0.0, 4.4, 21.87], [-12.32, 0.17, 23.8], [-10.42, 1.73, 24.11], [-10.46, 3.41, 27.2], [-0.17, 4.44, 26.21], [-0.28, -0.02, 28.17], [-10.55, 1.2, 28.49], [-12.43, 6.3, 7.89], [-10.36, 7.45, 7.24], [-10.36, 8.83, 9.34], [-12.43, 10.28, 9.51], [-12.43, 5.91, 11.57], [-10.36, 7.37, 11.48], [-10.36, 8.79, 13.58], [0.0, 10.26, 13.58], [0.0, 5.86, 15.66], [-10.36, 7.33, 15.66], [-10.36, 8.79, 17.73], [0.0, 10.26, 17.73], [0.0, 5.86, 19.8], [-10.36, 7.33, 19.8], [-10.36, 8.79, 21.87], [0.0, 10.26, 21.87], [-0.16, 5.75, 24.03], [-10.49, 7.22, 23.9], [-10.65, 9.1, 25.48], [-0.21, 10.42, 25.86], [-13.41, 5.38, 28.52], [-9.28, 8.77, 29.31], [-5.28, 1.76, 48.81], [-9.72, 0.73, 47.09], [-5.7, 0.4, 47.1], [-3.98, 11.11, 45.81], [-7.71, 0.55, 45.85], [-3.34, 1.14, 44.4], [-7.12, 2.32, 44.4], [-5.23, 1.72, 43.07], [-6.47, 9.93, 43.05], [-4.6, 3.48, 41.65], [-5.85, 11.69, 41.65], [-3.98, 11.1, 40.3], [-7.71, 0.55, 40.3], [-8.34, 10.52, 38.89], [-7.09, 2.31, 38.89], [-5.23, 1.72, 37.54], [-6.47, 9.93, 37.54], [-4.6, 3.48, 36.12], [-5.85, 11.69, 36.12], [-3.99, 11.09, 34.79], [-7.73, 0.55, 34.8], [-3.31, 1.14, 33.44], [-7.06, 2.29, 33.39], [-5.13, 1.75, 32.11], [-6.56, 9.97, 32.14], [-9.19, 1.09, 30.38], [-5.87, 11.73, 30.78], [-7.17, 0.89, 29.11], [-0.3, 4.1, 48.81], [-4.75, 3.07, 47.09], [-0.72, 2.74, 47.1], [-11.45, 1.73, 45.81], [-2.74, 2.9, 45.85], [-10.8, 3.49, 44.4], [-2.14, 4.66, 44.4], [-0.26, 4.07, 43.07], [-1.5, 0.55, 43.05], [-12.07, 5.83, 41.65], [-0.87, 2.31, 41.65], [-11.44, 1.72, 40.3], [-2.74, 2.9, 40.3], [-3.36, 1.14, 38.89], [-2.12, 4.65, 38.89], [-0.25, 4.07, 37.54], [-1.5, 0.55, 37.54], [-12.07, 5.83, 36.12], [-0.87, 2.31, 36.12], [-11.44, 1.69, 34.78], [-2.72, 2.96, 34.76], [-10.72, 3.42, 33.38], [-2.09, 4.73, 33.31], [-0.12, 4.12, 32.08], [-1.52, 0.49, 32.0], [-4.56, 3.44, 30.61], [-1.2, 2.49, 30.93], [-2.59, 3.17, 29.21], [-2.79, 8.79, 48.81], [-7.24, 7.76, 47.09], [-3.21, 7.43, 47.1], [-1.5, 6.42, 45.81], [-5.23, 7.59, 45.85], [-0.85, 8.18, 44.4], [-4.63, 9.35, 44.4], [-2.74, 8.76, 43.07], [-3.98, 5.24, 43.05], [-2.12, 10.52, 41.65], [-3.36, 7.0, 41.65], [-1.5, 6.41, 40.3], [-5.23, 7.58, 40.3], [-5.85, 5.83, 38.89], [-4.6, 9.34, 38.89], [-2.74, 8.76, 37.54], [-3.98, 5.24, 37.54], [-2.12, 10.52, 36.12], [-3.36, 7.0, 36.12], [-1.5, 6.44, 34.78], [-5.24, 7.55, 34.8], [-0.92, 8.16, 33.3], [-4.67, 9.32, 33.4], [-2.87, 8.73, 32.01], [-3.92, 5.34, 31.84], [-7.48, 8.35, 30.71], [-3.76, 7.27, 30.37], [-5.67, 8.36, 29.31], [-10.25, 11.13, 48.81], [-2.26, 10.11, 47.09], [-10.67, 9.78, 47.1], [-8.96, 8.77, 45.81], [-0.25, 9.93, 45.85], [-8.31, 10.52, 44.4], [-12.09, 11.7, 44.4], [-10.2, 11.1, 43.07], [-11.45, 7.59, 43.05], [-9.58, 1.14, 41.65], [-10.82, 9.34, 41.65], [-8.96, 8.76, 40.3], [-0.25, 9.93, 40.3], [-0.87, 8.17, 38.89], [-12.07, 11.69, 38.89], [-10.2, 11.1, 37.54], [-11.44, 7.58, 37.54], [-9.58, 1.14, 36.12], [-10.82, 9.34, 36.12], [-8.98, 8.75, 34.78], [-0.26, 9.93, 34.72], [-8.46, 10.57, 33.38], [-12.02, 11.69, 33.3], [-10.21, 11.16, 31.85], [-11.47, 7.54, 32.01], [-2.27, 10.47, 30.58], [-11.13, 9.37, 30.58], [-0.62, 9.51, 29.26], [-7.77, 6.44, 48.81], [-12.21, 5.42, 47.09], [-8.18, 5.09, 47.1], [-6.47, 4.08, 45.81], [-10.2, 5.24, 45.85], [-5.83, 5.83, 44.4], [-9.6, 7.01, 44.4], [-7.72, 6.41, 43.07], [-8.96, 2.9, 43.05], [-7.09, 8.17, 41.65], [-8.34, 4.65, 41.65], [-6.47, 4.07, 40.3], [-10.2, 5.24, 40.3], [-10.82, 3.48, 38.89], [-9.58, 7.0, 38.89], [-7.71, 6.41, 37.54], [-8.96, 2.9, 37.54], [-7.09, 8.17, 36.12], [-8.34, 4.65, 36.12], [-6.45, 4.1, 34.75], [-10.2, 5.21, 34.79], [-5.81, 5.84, 33.28], [-9.61, 6.98, 33.37], [-7.74, 6.42, 32.01], [-8.87, 2.81, 31.99], [-11.85, 5.77, 30.49], [-8.15, 4.57, 30.61], [-10.01, 4.9, 29.3]], "largest_force_eV_per_A": 0.032}, "notes_on_the_results": {"warnings": ["Alone, the slab of AlP has states deep in its gap, as a face that isn't fully reconstructed does. Its bare levels, the dipole and the work may therefore be far from a real surface's, and so may the line-up where the crystals hardly bond.", "The joined cell has rearranged, moving an atom of S in CdS by 2.9 Å, and another search could end elsewhere.", "The crystals have begun to react or mix, and the values include that. These atoms have lost at least half of their shortest bonds to their own crystal, and are bonded to the other: 1 S of CdS (from Cd to Al)."]}, "run_times": ["structure search with the learned potential PET-MAD and D3 (272 atoms): 896 s on 16 vCPUs (AMD EPYC).", "r²SCAN+rVV10 potentials and edges of a bulk crystal in our DFT code, 2 runs (2 atoms): 12 to 13 s each on 16 vCPUs (AMD EPYC, Intel Xeon).", "HSE06 band edges of a bulk crystal in our DFT code, 2 runs (2 atoms): 4 to 7 s each on 16 vCPUs (AMD EPYC, Intel Xeon).", "r²SCAN+rVV10 relaxation of a slab in our DFT code, 3 runs (132 to 272 atoms): 95 to 3,005 s each on 16 vCPUs (AMD EPYC, Intel Xeon).", "r²SCAN+rVV10 single point of a slab in our DFT code, 3 runs (132 to 272 atoms): 98 to 493 s each on 16 vCPUs (AMD EPYC, Intel Xeon)."]}